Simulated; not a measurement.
{"material": "P-3m1 Sb₂Te(0001) on P-1 CaGe₂O₅(10-1)", "family": "metals on semiconductors and insulators", "design": {"substrate": "CaGe2O5", "film": "Sb2Te", "fit": 1}, "method": "One abrupt interface between two stoichiometric slabs in vacuum, at 0 K, with the film strained to the substrate. Each crystal was relaxed beforehand in r²SCAN+rVV10 in VASP. The learned potential PET-MAD ranked its faces and endings, and with D3 chose the arrangement, and but for a ferromagnet set the film's thinning and inner displacements and each slab's far face, which DFT holds as they are. r²SCAN+rVV10 in our DFT code (PAW, 480 eV, dipole correction) relaxed up to 6 Å on each side of the interface, and the same atoms of each slab alone, for up to three pairs of endings. The values are those of the pair with the highest work of separation less what its two cuts cost in the potential. Band edges are those of the unstrained bulk crystals in HSE06, plus any spin–orbit shift from r²SCAN in VASP, lined up by the atoms' potentials in each slab's middle, and followed to the interface along any field there.", "check_against_measurements": {"summary": "The barriers were compared with published measurements on 249 pairs, whatever face was measured and with a pair's two barriers related by its measured gap, and were 0.45 eV off for electrons and 0.53 for holes (root mean square), with the largest misses on wide gaps. Their differences between two substrates under one metal beat predicting none, though for electrons only narrowly without the gaps of over 5 eV, but those between two metals on one substrate didn't: they were 0.44 eV off against 0.38, though 70% of those measured at 0.2 eV or more had the right sign. The works were compared with those of 62 pairs, mostly from liquid drops on ceramics or glass and then raised by 28% (the median by which the solid metals' calculated surface energies exceed their liquids' measured surface tensions), and were 0.76 J/m² too high on average, most of all on nitrides, SiC and diamond, and their differences were worse than predicting none (1.04 against 0.54 J/m²). The dipole is unchecked. Where two metals' barriers were calculated to differ by 0.65 eV or more, the measured difference was typically a third of that, so a ranking of metals is the calculation's, and may not hold in real contacts. The 25 electron barriers that were calculated at 0.6 eV or less, with 1.5 eV or more for holes, were 0.5 eV too low on average. About a fifth of the library was added after this comparison: most of its magnets, ordered alloys and semimetals, every crystal of over 24 atoms, and those with Pr, Nd or a noble gas. Eleven electron barriers with those metals, seven of them Cr's, were then 0.77 eV off, or 0.43 without Cr on BN, which was 2.2 eV too low. Three more were stopped unfinished.", "properties": {"electron barrier": {"bar": "missed, with an error in a change of substrate of 0.63 eV, against a bar of 0.40 and 1.31 for predicting no change", "least_change_taken_as_resolved": "0.65 eV"}, "hole barrier": {"bar": "missed, with an error in a change of substrate of 0.80 eV, against a bar of 0.40 and 1.71 for predicting no change", "least_change_taken_as_resolved": "0.8 eV"}}, "failed": {"a barrier's change between two metals on one substrate": "an error of 0.44 eV, against a bar of 0.40 and 0.38 for predicting no change", "work of separation": "an error in a change of 1.04 J/m², against a bar of 0.45 and 0.54 for predicting no change"}}, "known_limit": "Against measurements of liquid metals on crystals with a gap, this method's works of separation did worse than predicting no change. They are those of ideal, clean faces, and can be many times the measured ones, above all on diamond, SiC and nitrides. Where a line on other endings gives only their values, their warnings weren't printed. Such an ending may have a field, charge in its bands, next to no gap or rearranged atoms, as about half of those in a test of junctions did.", "warnings": ["Nothing tests whether the two crystals would react, or whether this interface could be grown. Other faces, endings or oxygen contents can give very different values."], "substrate": {"formula": "CaGe2O5", "space_group": "P-1", "lattice_lengths_A": [5.413, 5.526, 6.858], "face": "(10-1)", "cells_in_the_ending": 1, "outer_planes_before_relaxing": "O₂, Ca at 0.4 Å, Ge at 0.9 Å, Ca at 1.4 Å", "hse06_gap_eV": 4.67, "spin_orbit_coupling_included": true, "bare_ionisation_energy_eV": 6.64, "bare_electron_affinity_eV": 1.97}, "film": {"formula": "Sb2Te", "space_group": "P-3m1", "lattice_lengths_A": [4.316, 4.316, 17.768], "face": "(0001)", "cells_in_the_ending": 1, "outer_planes_before_relaxing": "Sb, Sb at 1.5 Å", "bare_work_function_eV": 4.24}, "fit": "5 cells of Sb₂Te(0001) on 2 of CaGe₂O₅(10-1), with [1-100] along [111], in 78.1 Å² and 173 atoms; the film is strained by +0.6% and −3.7% in the plane and +2.6% along its normal", "values": {"electron_barrier_eV": 0.77, "hole_barrier_eV": 3.9, "work_of_separation_J_per_m2": 0.45, "shortest_distance_across_A": 2.35, "interface_dipole_eV": 1.5}, "standard_errors": {}, "definitions": {"electron_barrier_eV": "The substrate's conduction edge less the Fermi level.", "hole_barrier_eV": "The Fermi level less the substrate's valence edge.", "work_of_separation_J_per_m2": "The energy to part the interface into two relaxed slabs, with the film still strained.", "shortest_distance_across_A": "The shortest distance between an atom of the substrate and one of the film.", "interface_dipole_eV": "How far joining raises the film's levels against the substrate's, from where a common vacuum level puts them."}, "search": ["the learned potential PET-MAD, with D3's dispersion, relaxed 64 placings of 4 pairs of endings, and has a work of separation of 0.56 J/m² for this one", "CaGe₂O₅ ends, before relaxing and in one cell of its face, in O₂, Ca at 0.4 Å, Ge at 0.9 Å, Ca at 1.4 Å", "Sb₂Te ends, before relaxing and in one cell of its face, in Sb, Sb at 1.5 Å"], "other_endings": ["in the same DFT with Sb₂Te ending in Te, Sb at 1.7 Å, which ranks 0.08 J/m² behind: electron barrier 1.40 eV, hole barrier 3.27 eV, dipole +0.92 eV and work of separation 0.37 J/m²", "in the same DFT with CaGe₂O₅ ending in O₃, Ge at 0.7 Å, Ge at 1.0 Å, Ge at 1.3 Å, which ranks 0.16 J/m² behind: electron barrier 1.75 eV, hole barrier 2.92 eV, dipole −1.91 eV and work of separation 0.29 J/m²"], "bonding": "shortest distance across 2.35 Å (Sb–O, the film's atom first); contacts within 1.17 times their covalent radii and 0.7 Å of both atoms' shortest: Sb–O 2.6 per nm² at 2.35–2.38 Å, Sb–Ca 3.8 per nm² at 3.11–3.51 Å", "structure": {"cell_A": [[2.176, 7.068, 0.0], [-11.051, 0.0, 0.0], [0.0, 0.0, 50.4]], "symbols": "O O O Ge Ge Ge O O O O O Ca Ge Ca O O O O O Ge Ge Ge O O O O O Ca Ge Ca O O O O O Ge Ge Ge O O O O O Ca Ge Ca O O O O O Ge Ge Ge O O O O O Ca Ge Ca O O O O O Ge Ge Ge O O O O O Ca Ge Ca O O O O O Ge Ge Ge O O O O O Ca Ge Ca O O O O O Ge Ge Ge O O O O O Ca Ge Ca O O O O O Ge Ge Ge O O O O O Ca Ge Ca O O Te Sb Te Sb Te Sb Sb Sb Sb Te Sb Te Sb Te Sb Sb Sb Sb Te Sb Te Sb Te Sb Sb Sb Sb Te Sb Te Sb Te Sb Sb Sb Sb Te Sb Te Sb Te Sb Sb Sb Sb", "substrate_atoms": 128, "positions_from_the_learned_potential_A": [[0.77, 5.58, 7.34], [-2.62, 1.13, 7.5], [-2.12, 5.85, 7.46], [-0.58, 6.49, 7.98], [-3.42, 5.04, 8.33], [-1.44, 2.23, 8.31], [0.04, 3.05, 8.19], [-0.8, 1.01, 9.46], [-2.72, 3.45, 8.87], [-0.8, 6.5, 9.75], [1.68, 5.49, 9.98], [-4.27, 1.93, 10.0], [0.74, 6.97, 10.76], [-2.01, 5.14, 11.28], [-2.43, 1.23, 11.53], [-5.27, 0.24, 11.6], [-3.53, 3.44, 12.0], [0.16, 5.8, 12.2], [-0.84, 3.25, 12.13], [0.55, 4.15, 12.68], [-2.29, 2.27, 13.0], [-5.13, 0.4, 13.32], [-3.73, 1.3, 13.84], [-2.58, 5.82, 13.85], [-1.04, 1.14, 13.98], [0.69, 4.28, 14.43], [-2.24, 3.32, 14.5], [-0.37, 6.53, 14.81], [-3.17, 4.64, 15.31], [-0.45, 2.76, 15.82], [1.42, 5.97, 16.13], [-1.51, 5.01, 16.2], [-1.95, 1.08, 16.65], [-3.76, 3.47, 16.77], [-4.79, 0.92, 16.79], [-3.39, 1.82, 17.31], [1.47, 7.02, 17.63], [-1.37, 5.14, 17.95], [0.04, 6.05, 18.46], [-1.0, 3.5, 18.48], [-2.81, 5.89, 18.61], [-3.25, 1.96, 19.05], [-0.65, 0.99, 19.12], [1.22, 4.21, 19.44], [-1.6, 2.32, 19.91], [-4.41, 0.4, 20.43], [-2.52, 3.63, 20.8], [0.06, 2.71, 20.84], [-3.78, 5.74, 21.31], [-2.18, 1.13, 21.34], [-1.07, 5.66, 21.6], [0.37, 6.59, 21.9], [-2.57, 4.62, 22.31], [0.22, 2.86, 22.56], [-3.92, 3.57, 23.19], [-4.91, 1.07, 22.83], [-1.22, 3.49, 23.35], [0.64, 6.81, 23.64], [-2.65, 5.6, 23.85], [-2.63, 1.83, 24.36], [-5.33, 0.23, 24.42], [-0.66, 5.38, 24.8], [-0.74, 1.1, 25.58], [-3.81, 0.24, 25.35], [-4.76, 5.58, 7.34], [-8.14, 1.13, 7.5], [-7.64, 5.85, 7.46], [-6.11, 6.49, 7.98], [-8.94, 5.04, 8.33], [-6.96, 2.23, 8.31], [-5.49, 3.05, 8.19], [-6.33, 1.01, 9.46], [-8.25, 3.45, 8.87], [-6.33, 6.5, 9.75], [-3.84, 5.49, 9.98], [-9.8, 1.93, 10.0], [-4.79, 6.97, 10.76], [-7.54, 5.14, 11.28], [-7.96, 1.23, 11.53], [-10.79, 0.24, 11.6], [-9.05, 3.44, 12.0], [-5.36, 5.8, 12.2], [-6.37, 3.25, 12.13], [-4.97, 4.15, 12.68], [-7.81, 2.27, 13.0], [-10.66, 0.4, 13.32], [-9.25, 1.3, 13.84], [-8.11, 5.82, 13.85], [-6.57, 1.14, 13.98], [-4.83, 4.28, 14.43], [-7.76, 3.32, 14.5], [-5.89, 6.53, 14.81], [-8.7, 4.64, 15.31], [-5.98, 2.76, 15.82], [-4.1, 5.97, 16.13], [-7.03, 5.01, 16.2], [-7.47, 1.08, 16.65], [-9.29, 3.47, 16.77], [-10.32, 0.92, 16.79], [-8.91, 1.82, 17.31], [-4.05, 7.02, 17.63], [-6.9, 5.14, 17.95], [-5.49, 6.05, 18.46], [-6.52, 3.5, 18.48], [-8.33, 5.89, 18.61], [-8.77, 1.96, 19.05], [-6.18, 0.99, 19.12], [-4.31, 4.21, 19.44], [-7.11, 2.32, 19.91], [-9.9, 0.42, 20.39], [-8.07, 3.62, 20.79], [-5.48, 2.75, 20.81], [-9.25, 5.8, 21.29], [-7.69, 1.13, 21.38], [-6.62, 5.68, 21.48], [-5.18, 6.58, 21.96], [-8.01, 4.66, 22.26], [-5.33, 2.77, 22.54], [-9.45, 3.74, 23.18], [-10.33, 1.21, 23.03], [-6.74, 3.54, 23.27], [-5.03, 6.74, 23.7], [-7.99, 5.66, 23.83], [-8.13, 1.84, 24.25], [-10.86, 0.14, 24.39], [-6.11, 5.24, 24.98], [-6.21, 1.49, 25.26], [-9.41, 0.25, 25.55], [-6.41, 6.15, 43.06], [-8.79, 5.68, 41.36], [-7.22, 3.81, 39.36], [-6.55, 6.17, 37.41], [-8.93, 5.7, 35.68], [-7.24, 3.81, 33.03], [-6.53, 6.17, 31.5], [-8.87, 5.76, 29.12], [-7.35, 3.79, 27.66], [-1.52, 0.5, 43.06], [-3.9, 0.03, 41.36], [-0.15, 5.22, 39.36], [-1.66, 0.51, 37.41], [-4.04, 0.04, 35.68], [-0.17, 5.22, 33.03], [-1.67, 0.51, 31.5], [-4.09, 0.08, 29.15], [-0.28, 5.18, 27.84], [-9.49, 3.33, 43.06], [-0.82, 2.86, 41.36], [-10.3, 0.98, 39.36], [-9.63, 3.34, 37.41], [-0.95, 2.87, 35.68], [-10.32, 0.98, 33.03], [-9.62, 3.35, 31.48], [-1.05, 2.86, 29.23], [-10.47, 1.02, 27.36], [-5.51, 1.91, 43.06], [-7.89, 1.44, 41.36], [-4.14, 6.63, 39.36], [-5.64, 1.93, 37.41], [-8.02, 1.46, 35.68], [-4.16, 6.63, 33.03], [-5.68, 1.91, 31.46], [-8.03, 1.4, 29.09], [-4.27, 6.59, 27.59], [-2.42, 4.74, 43.06], [-4.81, 4.27, 41.36], [-3.23, 2.39, 39.36], [-2.56, 4.75, 37.41], [-4.94, 4.28, 35.68], [-3.25, 2.39, 33.03], [-2.55, 4.71, 31.47], [-4.96, 4.3, 29.21], [-3.4, 2.46, 27.64]], "relaxed_positions_A": [[0.77, 5.58, 7.34], [-2.62, 1.13, 7.5], [-2.12, 5.85, 7.46], [-0.58, 6.49, 7.98], [-3.42, 5.04, 8.33], [-1.44, 2.23, 8.31], [0.04, 3.05, 8.19], [-0.8, 1.01, 9.46], [-2.72, 3.45, 8.87], [-0.8, 6.5, 9.75], [1.68, 5.49, 9.98], [-4.27, 1.93, 10.0], [0.74, 6.97, 10.76], [-2.01, 5.14, 11.28], [-2.43, 1.23, 11.53], [-5.27, 0.24, 11.6], [-3.53, 3.44, 12.0], [0.16, 5.8, 12.2], [-0.84, 3.25, 12.13], [0.55, 4.15, 12.68], [-2.29, 2.27, 13.0], [-5.13, 0.4, 13.32], [-3.73, 1.3, 13.84], [-2.58, 5.82, 13.85], [-1.04, 1.14, 13.98], [0.69, 4.28, 14.43], [-2.24, 3.32, 14.5], [-0.37, 6.53, 14.81], [-3.17, 4.64, 15.31], [-0.45, 2.76, 15.82], [1.42, 5.97, 16.13], [-1.51, 5.01, 16.2], [-1.95, 1.08, 16.65], [-3.76, 3.47, 16.77], [-4.79, 0.92, 16.79], [-3.39, 1.82, 17.31], [1.47, 7.02, 17.63], [-1.37, 5.14, 17.95], [0.04, 6.05, 18.46], [-1.0, 3.5, 18.48], [-2.81, 5.89, 18.61], [-3.25, 1.96, 19.05], [-0.65, 0.99, 19.12], [1.22, 4.21, 19.44], [-1.6, 2.31, 19.94], [-4.41, 0.41, 20.46], [-2.53, 3.62, 20.8], [0.05, 2.73, 20.83], [-3.79, 5.73, 21.29], [-2.17, 1.11, 21.33], [-1.09, 5.66, 21.53], [0.35, 6.57, 21.93], [-2.55, 4.63, 22.31], [0.21, 2.85, 22.56], [-3.9, 3.58, 23.18], [-4.89, 1.07, 22.77], [-1.21, 3.52, 23.35], [0.58, 6.76, 23.65], [-2.61, 5.64, 23.82], [-2.62, 1.83, 24.42], [-5.32, 0.26, 24.38], [-0.71, 5.39, 24.93], [-0.78, 1.06, 25.57], [-3.85, 0.27, 25.37], [-4.76, 5.58, 7.34], [-8.14, 1.13, 7.5], [-7.64, 5.85, 7.46], [-6.11, 6.49, 7.98], [-8.94, 5.04, 8.33], [-6.96, 2.23, 8.31], [-5.49, 3.05, 8.19], [-6.33, 1.01, 9.46], [-8.25, 3.45, 8.87], [-6.33, 6.5, 9.75], [-3.84, 5.49, 9.98], [-9.8, 1.93, 10.0], [-4.79, 6.97, 10.76], [-7.54, 5.14, 11.28], [-7.96, 1.23, 11.53], [-10.79, 0.24, 11.6], [-9.05, 3.44, 12.0], [-5.36, 5.8, 12.2], [-6.37, 3.25, 12.13], [-4.97, 4.15, 12.68], [-7.81, 2.27, 13.0], [-10.66, 0.4, 13.32], [-9.25, 1.3, 13.84], [-8.11, 5.82, 13.85], [-6.57, 1.14, 13.98], [-4.83, 4.28, 14.43], [-7.76, 3.32, 14.5], [-5.89, 6.53, 14.81], [-8.7, 4.64, 15.31], [-5.98, 2.76, 15.82], [-4.1, 5.97, 16.13], [-7.03, 5.01, 16.2], [-7.47, 1.08, 16.65], [-9.29, 3.47, 16.77], [-10.32, 0.92, 16.79], [-8.91, 1.82, 17.31], [-4.05, 7.02, 17.63], [-6.9, 5.14, 17.95], [-5.49, 6.05, 18.46], [-6.52, 3.5, 18.48], [-8.33, 5.89, 18.61], [-8.77, 1.96, 19.05], [-6.18, 0.99, 19.12], [-4.31, 4.21, 19.44], [-7.11, 2.32, 19.94], [-9.93, 0.44, 20.44], [-8.07, 3.63, 20.77], [-5.48, 2.76, 20.81], [-9.28, 5.78, 21.28], [-7.69, 1.13, 21.37], [-6.63, 5.71, 21.47], [-5.18, 6.56, 21.95], [-8.02, 4.66, 22.26], [-5.32, 2.78, 22.56], [-9.42, 3.67, 23.14], [-10.41, 1.18, 22.98], [-6.74, 3.58, 23.24], [-5.01, 6.73, 23.69], [-8.03, 5.64, 23.82], [-8.14, 1.83, 24.2], [-10.86, 0.14, 24.42], [-6.15, 5.29, 25.0], [-6.17, 1.61, 25.11], [-9.36, 0.27, 25.46], [-6.23, 6.47, 43.21], [-8.61, 6.0, 41.51], [-7.03, 4.12, 39.51], [-6.37, 6.48, 37.56], [-8.74, 6.01, 35.84], [-7.06, 4.12, 33.18], [-6.35, 6.48, 31.65], [-8.66, 6.23, 29.11], [-7.19, 4.09, 27.82], [-1.34, 0.81, 43.21], [-3.72, 0.34, 41.51], [0.03, 5.53, 39.51], [-1.48, 0.83, 37.56], [-3.85, 0.35, 35.84], [0.01, 5.53, 33.18], [-1.49, 0.84, 31.64], [-3.95, 0.41, 29.22], [-0.1, 5.5, 27.97], [-9.31, 3.64, 43.21], [-0.64, 3.17, 41.51], [-10.12, 1.29, 39.51], [-9.45, 3.65, 37.56], [-0.77, 3.18, 35.84], [-10.14, 1.29, 33.18], [-9.44, 3.66, 31.64], [-0.79, 3.11, 29.36], [-10.29, 1.44, 27.3], [-5.32, 2.23, 43.21], [-7.71, 1.75, 41.51], [-3.95, 6.95, 39.51], [-5.46, 2.24, 37.56], [-7.84, 1.77, 35.84], [-3.97, 6.95, 33.18], [-5.48, 2.24, 31.63], [-7.96, 1.69, 29.22], [-4.14, 6.93, 27.67], [-2.24, 5.05, 43.21], [-4.63, 4.58, 41.51], [-3.05, 2.7, 39.51], [-2.38, 5.07, 37.56], [-4.76, 4.59, 35.84], [-3.07, 2.7, 33.18], [-2.37, 5.05, 31.62], [-4.79, 4.62, 29.31], [-3.16, 2.8, 27.76]], "largest_force_eV_per_A": 0.08}, "run_times": ["structure search with the learned potential PET-MAD and D3 (173 atoms): 693 s on 16 vCPUs (AMD EPYC).", "r²SCAN+rVV10 potentials and edges of a bulk crystal in our DFT code (16 atoms): 7 s on 16 vCPUs (AMD EPYC).", "HSE06 band edges of a bulk crystal in our DFT code (16 atoms): 16 s on 16 vCPUs (AMD EPYC).", "r²SCAN+rVV10 relaxation of a slab in our DFT code, 7 runs (45 to 173 atoms): 24 to 1,601 s each on 16 vCPUs (AMD EPYC).", "r²SCAN+rVV10 single point of a slab in our DFT code, 3 runs (173 atoms): 308 to 651 s each on 60 vCPUs (AMD EPYC).", "r²SCAN+rVV10 single point of a slab in our DFT code, 4 runs (45 to 128 atoms): 55 to 216 s each on 16 vCPUs (AMD EPYC, Intel Xeon)."]}